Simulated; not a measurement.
{"reaction": "SiHCl3 + CH3CH(CH3)OH → SiHCl2OCH(CH3)2 + HCl", "what": "Protolysis in the gas: the CH3CH(CH3)O of CH3CH(CH3)OH takes the place of Cl on Si, and that leaves with its H.", "about": "One reaction of two uncharged molecules in the gas. The first is a precursor for atomic layer or chemical vapour deposition, a fragment of one or the product of its earlier exchanges, and the other a co-reactant, etchant, by-product or radical that it may meet. Such reactions run where doses overlap, and are only analogues of those on a surface. The reaction was listed by rule, so the same pair may react faster in another way, and its molecules may never have been made. Each is taken as a monomer, though some, such as BH3 and many of Al's, dimerise. Formulas show which atoms are joined, and no multiple bonds.", "method": {"program": "PySCF 2.15.1, in Gaussian basis sets with density fitting. Elements beyond Kr have scalar-relativistic core potentials, and lighter ones no relativity.", "search": "The learned potential OrbMol-v2 searched each molecule's shapes, conformers and spins. It sought the path from random guesses with the bonds half made, and by drawing the free molecules together, and followed each saddle down on both sides. Isomers of one complex are taken to interconvert freely.", "structures": "The lowest few forms of each molecule and the lowest path's saddles were relaxed in ωB97X-D3(BJ), in def2-TZVP with def2-SVP on C and H. So were that path's intermediates, and the reactants' complex and the deepest one where the potential binds them by over 34 kJ/mol, in one whole spin. That functional also gave the harmonic vibrations (by finite differences), the dipoles, the Mayer bond orders and the Hirshfeld charges, whose free atoms are spherical, spin-restricted Hartree–Fock ones.", "energies": "Single points on those structures in def2-TZVPD, with no counterpoise correction. ωB97M-V is the main method, and each molecule has the spin that is lowest in it. Open shells are unrestricted, and so is a singlet saddle, pair's complex or molecule with a partly filled d shell, where ωB97X-D3(BJ) finds that lower. Those states were tested for stability only in that functional, from which the others start. The d⁰ molecules of Cr, Ru and Os were tested too, unless a doubt says otherwise, but are taken as open shells only where all four functionals prefer that by 8 kJ/mol or more, since exact exchange favours it. Other singlet molecules are restricted and untested. r²SCAN has no exact exchange, and usually puts barriers too low. Spin–orbit coupling is left out, but for the levels of free O, OH and halogen atoms, which are from separate first-order PBE0 runs in our DFT code.", "CCSD(T)": "On restricted Hartree–Fock orbitals with a frozen core, in def2-TZVPP, plus MP2's change on going to def2-QZVPP. It isn't extrapolated to a complete basis. Transition metals' outer s and p shells, and the d shells of Ga to Br and In to I, are correlated in these valence bases with no counterpoise correction, which overbinds their saddles and complexes (by up to 26 kJ/mol, or 39%, in a few tests in MP2).", "thermal_terms": "Ideal gases at 1 bar, of rigid rotors with unscaled harmonic vibrations, each in one conformer. The entropy of modes under about 100 cm⁻¹ is damped by Grimme's formula. All the methods share these terms.", "rates": "Transition-state theory from the free reactants over each saddle, with Eckart's tunnelling. That is in series with their meeting, as hard spheres 5 Å across, and with the products' parting, by detailed balance with such a meeting (or for a single product, with its falling apart at kT/h). They're forward rates, in the limit of high pressure, with any complex in a steady state. An error of 10 kJ/mol changes one eightfold at 300 °C. The shared entropies' error can be tenfold too, and isn't in the spread."}, "known_errors": ["Against measurements on small molecules, ωB97M-V missed three of our five marks. Its reaction enthalpies are off by 7 kJ/mol on average (8%) in 27 cases with no transition metal, which passed, and by 20 (24%) in 14 with one, which missed. Its 16 rates of abstraction are off threefold on average, which passed. Its 12 other rates are off twentyfold, and their changes between like cases by 106%, which missed. The worst are its only two of transition metals: Ti(NMe2)4 with NH3 is ten million times too slow, for no known reason, and Fe(CO)4 with H2, which changes spin, 20,000 times too fast. Its 20 activation energies are off by 7 kJ/mol (42%), which missed. In that order CCSD(T), which lacks that Ti case, is off by 6%, 16%, elevenfold, eightfold and 21%. Four more cases have no calculated rate. Nearly all the rates are of silanes and germanes, and none is of Mo, W, Ru, Rh or Ir, nor of an exchange between centres, a silylation, an addition to an oxo or a transfer of O.", "In 47 random cases with a rate, most of them small, a separate search from other random starts gave one over ten times higher in 1 (2%), by 300,000 times, and over ten times lower in 2.", "DFT refines only the potential's lowest saddle for a stage, unless that fails. "], "molecules": {"SiHCl3": {"spin": "singlet", "reacting_bonds": ["Si–Cl 2.03 Å, order 1.22"], "charges_e": ["Si +0.35"], "dipole_D": 0.83, "symmetry_number": 3}, "CH3CH(CH3)OH": {"spin": "singlet", "reacting_bonds": ["H–O 0.96 Å, order 0.98"], "dipole_D": 1.7, "symmetry_number": 1}, "SiHCl2OCH(CH3)2": {"spin": "singlet", "reacting_bonds": ["Si–O 1.61 Å, order 1.27"], "charges_e": ["Si +0.41"], "dipole_D": 1.74, "symmetry_number": 1}, "HCl": {"spin": "singlet", "reacting_bonds": ["H–Cl 1.28 Å, order 0.99"], "dipole_D": 1.26, "symmetry_number": 1}}, "reaction_enthalpy_at_298_K_kJ_mol": {"ωB97M-V": -30.2, "PW6B95-D3(BJ)": -27.5, "PBE0-D3(BJ)": -23.6, "r²SCAN-D4": -28.2, "CCSD(T)": -32.4, "range": "8.8 kJ/mol, 31% of their mean size", "signs": "agree"}, "of_which_zero_point_kJ_mol": -9.4, "reaction_entropy_at_298_K_J_mol_K": -28.9, "ωB97M-V_reaction_free_energy_at_1_bar_kJ_mol": {"100 °C": -18.7, "200 °C": -14.8, "300 °C": -10.9, "400 °C": -6.9}, "paths": [{"whole_spin": "singlet", "tries": 176, "path": "The lowest found. A lower one may exist.", "stages": [{"saddle_between": "the reactants' complex and the products' complex, by descents on the potential, whose saddle is like this one", "imaginary_mode_cm-1": "218i", "enthalpy_over_the_free_reactants_at_298_K_kJ_mol": {"ωB97M-V": 36.7, "PW6B95-D3(BJ)": 39.1, "PBE0-D3(BJ)": 34.4, "r²SCAN-D4": 31.2, "CCSD(T)": 44.2, "range": "13.0 kJ/mol, 35% of their mean size", "signs": "agree"}, "of_which_zero_point_kJ_mol": -0.9, "entropy_at_298_K_J_mol_K": -180.8, "parting": ["Si–Cl 2.60 Å, order 0.50", "H–O 1.07 Å, order 0.63"], "forming": ["Si–O 1.75 Å, order 0.85", "H–Cl 1.74 Å, order 0.36"], "charge_on_the_first_reactants_atoms_e": -0.26, "structure_Å": "Cl 0.00 0.00 0.00; Si -2.54 -0.40 -0.37; H -2.23 0.32 -1.59; Cl -4.41 -1.19 -0.85; Cl -2.94 0.60 1.35; C -1.34 -2.95 2.11; H -0.32 -3.27 1.81; H -1.71 -3.66 2.86; H -1.27 -1.95 2.57; C -2.27 -2.94 0.92; H -3.27 -2.58 1.21; C -2.39 -4.26 0.18; H -3.06 -4.16 -0.68; H -2.80 -5.02 0.86; H -1.40 -4.60 -0.17; O -1.77 -1.93 -0.05; H -0.79 -1.55 0.09"}]}], "rates": {"°C": [100, 200, 300, 400], "log10_rate_constant_cm3_per_molecule_and_s": {"ωB97M-V": [-21.1, -19.9, -19.1, -18.6], "PW6B95-D3(BJ)": [-21.4, -20.2, -19.4, -18.8], "PBE0-D3(BJ)": [-20.8, -19.7, -18.9, -18.4], "r²SCAN-D4": [-20.3, -19.3, -18.6, -18.2], "CCSD(T)": [-22.1, -20.7, -19.8, -19.2], "range": [1.8, 1.4, 1.2, 1.0]}, "ωB97M-V_log10_chance_per_collision": [-11.6, -10.5, -9.8, -9.2], "ωB97M-V_limited_at_300_°C_by": "a saddle", "ωB97M-V_tunnelling_factor_at_the_highest_saddle": [1.0, 1.0, 1.0, 1.0]}, "run_times": ["search over shapes, conformers and spins, with the learned potential OrbMol-v2, 4 runs (2 to 15 atoms): 10 to 55 s each on 4 vCPUs (AMD EPYC).", "ωB97X-D3(BJ) relaxations and vibrations, and single points in four functionals, in PySCF, 2 runs (5 to 15 atoms): 83 to 761 s each on 8 vCPUs (AMD EPYC, Intel Xeon).", "ωB97X-D3(BJ) relaxations and vibrations, and single points in four functionals, in PySCF, 2 runs (2 to 12 atoms): 8 to 201 s each on 4 vCPUs (AMD EPYC).", "search for a reaction's path, with the learned potential OrbMol-v2, 2 runs (17 atoms): 412 to 563 s each on 16 vCPUs (AMD EPYC).", "ωB97X-D3(BJ) saddle search and vibrations, and single points in four functionals, in PySCF (17 atoms): 1,167 s on 8 vCPUs (AMD EPYC).", "CCSD(T) in a triple-zeta basis, and MP2 in that and a quadruple-zeta one, in PySCF (17 atoms): 1,911 s on 32 vCPUs (AMD EPYC).", "CCSD(T) in a triple-zeta basis, and MP2 in that and a quadruple-zeta one, in PySCF, 2 runs (2 to 5 atoms): 4 to 143 s each on 4 vCPUs (AMD EPYC).", "CCSD(T) in a triple-zeta basis, and MP2 in that and a quadruple-zeta one, in PySCF (12 atoms): 253 s on 8 vCPUs (Intel Xeon).", "CCSD(T) in a triple-zeta basis, and MP2 in that and a quadruple-zeta one, in PySCF (15 atoms): 1,893 s on 16 vCPUs (Intel Xeon)."]}